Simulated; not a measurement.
{"formula": "Cs3Ta2Ni3S8", "space_group": "C2", "property": "effective masses", "method": {"name": "r²SCAN+rVV10 without spin–orbit coupling or phonons, as the bare bands' conductivity masses, averaged over each edge's carriers at 300 K", "program": "The DFT code and BoltzTraP2 26.3.1"}, "notes": ["A carrier's mass is the harmonic mean over directions.", "The distance to the next band is the least at one k-point, among the states within 0.1 eV of the edge.", "The masses are averaged over magnetic domains.", "A density-of-states mass is that of one band with both spins which would hold as many carriers.", "The moments are held in their order, which a real crystal may have lost at 300 K. Another order, even of nearly the same energy, can halve or double a heavy mass.", "Values are capped at 50 mₑ. A heavier mass is only rough, and the interpolation's noise can make it far too light.", "Coordinates of k are in the reciprocal axes of the conventional cell.", "The remaining notes are on the crystal's structure and ground state.", "r²SCAN's large moments can open a gap in a chalcogenide or pnictide of Fe, Co or Ni that is really a metal, as FeSe is, though a real gap may also be over twice as wide.", "r²SCAN+rVV10 can choose the wrong magnetic order, or give one to a crystal that really has none."], "caution": "Some of these results are doubtful; see the notes after them.", "values": {"electron_mass_mₑ": 9.1, "electron_masses_by_direction_mₑ": {"along b": 3.9, "at 11° from the normal to the bc plane": 17, "at 11° from c": "over 50"}, "electron_density_of_states_mass_mₑ": 5.3, "effective_density_of_conduction_states_at_300_K_per_cm3": 3e+20, "conduction_bottom_at": "zone-boundary point k = (1, 0, 0)", "distance_to_the_next_conduction_band_of_its_spin_eV": 0.09, "distance_to_the_conduction_bottom_of_the_other_spin_eV": 1.47, "hole_mass_mₑ": 8.8, "hole_masses_by_direction_mₑ": {"along b": 5.8, "at 8° from [101]": 7.7, "at 22° from c": 26}, "hole_density_of_states_mass_mₑ": 5.1, "effective_density_of_valence_states_at_300_K_per_cm3": 2.9e+20, "valence_top_at": "near k = (0.11, 0.1, 0.03)", "distance_to_the_next_valence_band_of_its_spin_eV": 0.22, "distance_to_the_valence_top_of_the_other_spin_eV": 0.43}, "structure": {"cell": {"a": 19.89, "b": 5.531, "c": 7.766, "beta": 99.01}, "sites": [["Cs", "2a", 0, 0, 0], ["Cs", "4c", 0.169, 0.5162, 0.1966], ["Ni", "2b", 0, 0.2795, 0.5], ["Ni", "4c", 0.1243, 0.7676, 0.6695], ["Ta", "4c", 0.1294, 0.2686, 0.6844], ["S", "4c", 0.04, 0.5111, 0.7359], ["S", "4c", 0.0867, 0.0307, 0.4485], ["S", "4c", 0.1635, 0.0049, 0.907], ["S", "4c", 0.2141, 0.527, 0.6423]], "relaxed_in": "r²SCAN+rVV10", "starting_structure": "a guess, made by putting other elements into another crystal's structure, and relaxing or resizing it with learned potentials"}, "ground_state": {"method": "r²SCAN+rVV10", "program": "dft", "energy_above_hull_meV_per_atom": 36, "magnetic_order": "ferromagnetic", "kind_of_order_is_decided_in_this_method": false}, "notes_on_the_results": {"notes": ["Electrons, whose edge lies at the zone-boundary point k = (1, 0, 0): 3.89 mₑ along b, 17.0 at 11° from the normal to the bc plane and 72 at 11° from c, with a harmonic mean of 9.09. Their density-of-states mass, that of one band with both spins which would hold as many carriers as all their valleys do, is 5.26 mₑ. At the edge's own wavevector, the next band of its spin lies 0.17 eV higher. Among the states within 0.1 eV of the edge, that vertical distance falls to about 0.09 eV. The other spin's edge lies about 1.47 eV higher.", "HSE06 puts the conduction bottom at zone-boundary point k = (1, 0, −0.5), so the electrons' masses may differ from these.", "HSE06 puts the valence top at zone-boundary point k = (0.5, 0.5, 0), so the holes' masses may differ from these.", "The gap of these bands, 0.22 eV, is well under HSE06's, 2.18, but HSE06 can overstate the gaps of such compounds, so either may be the nearer.", "The real crystal may be a metal, without these band edges.", "The remaining notes are on the crystal's structure and ground state.", "The crystal's relaxation moved far from the starting structure.", "The magnetic order is undecided, since an order that lay near or below parallel spins in rougher runs has no final run on this structure.", "A distortion to a lower symmetry strains the crystal by up to 0.5% and shifts atoms by up to 0.03 Å, which is averaged out in the structure that is given."], "on_the_method": {"known_error": "We have no test on magnets or on bands as narrow as its electrons' and holes', whose masses depend strongly on the functional, and whose real carriers often hop as small polarons."}}, "run_times": {"this_property": ["r²SCAN+rVV10 single point with band energies, 5 runs (16 atoms, 112 k-points, spin-polarised): from 76 s (bands at 1 k-point) to 5.0 min (bands at 320 k-points) on 16 vCPUs (Intel Xeon), summing to 15 min.", "BoltzTraP2, band interpolation and Boltzmann transport (16 atoms, 7 bands, 298 irreducible k-points): 3 s on 4 vCPUs (AMD EPYC).", "Together these used 3.9 vCPU-hours."]}}